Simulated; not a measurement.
{"series": "Defects on a site of Zn in wurtzite ZnO, at the charge 0", "what_changes": "the guest", "about": "These values are gathered from the members' own records, and the series may have further members that aren't given here. A pair of members is compared in the methods that have both. The methods disagree on it if two put it in opposite orders, each by more than any stated margin, and it's otherwise too close to tell if one is within that margin. Signs are counted likewise. A percentage is null where the mean size is within the margin. Agreement between methods doesn't show that they're right.", "quantities": [{"quantity": "the relaxation volume, in Å³", "methods_and_checks": ["Plane-wave PAW DFT, from supercells' stresses, with each method on its own lattice. Against measurements, and as a share of their mean size, HSE06 missed the volumes of 12 dopants in Si, Ge, GaAs and diamond by 20% on average, the pressure shifts of 16 levels in Si, Ge, GaAs and InP by 19%, and the traceless dipoles of 6 defects in Si and diamond by 26%, with every clear sign right. Most of those levels' shifts are largely the band's own. No other host was checked, and so no oxide or nitride."], "members": [{"member": "Ag on a site of Zn", "HSE06": 7.1, "DD-r²SCAN": 6.9, "HSEsol": 6.6}, {"member": "Au on a site of Zn", "HSE06": 7.2, "DD-r²SCAN": 7.0, "r²SCAN": 6.9}, {"member": "Cd on a site of Zn", "HSE06": 7.5, "DD-r²SCAN": 7.3, "r²SCAN": 7.5}, {"member": "Co on a site of Zn", "HSE06": 0.2, "DD-r²SCAN": 0.5, "r²SCAN": 0.0}, {"member": "Cu on a site of Zn", "HSE06": -0.2, "DD-r²SCAN": -0.1, "r²SCAN": -0.3}, {"member": "Fe on a site of Zn", "HSE06": 1.4, "DD-r²SCAN": 1.6, "HSEsol": 1.3}, {"member": "Hg on a site of Zn", "HSE06": 9.3, "DD-r²SCAN": 9.1, "r²SCAN": 9.4}, {"member": "K on a site of Zn", "HSE06": 14.6, "DD-r²SCAN": 14.2, "HSEsol": 13.3}, {"member": "Li on a site of Zn", "HSE06": -3.8, "DD-r²SCAN": -3.8, "r²SCAN": -4.4}, {"member": "Mg on a site of Zn", "HSE06": -0.3, "DD-r²SCAN": -0.1, "r²SCAN": 0.0}, {"member": "Mn on a site of Zn", "HSE06": 2.8, "DD-r²SCAN": 3.1, "r²SCAN": 2.7}, {"member": "Ni on a site of Zn", "HSE06": -0.2, "DD-r²SCAN": 0.0, "r²SCAN": -0.4}, {"member": "Pb on a site of Zn", "HSE06": 13.9, "DD-r²SCAN": 13.4, "r²SCAN": 13.8}, {"member": "Pd on a site of Zn", "HSE06": 5.3, "DD-r²SCAN": 5.3, "r²SCAN": 5.0, "HSEsol": 4.9}, {"member": "Pt on a site of Zn", "HSE06": 8.8, "DD-r²SCAN": 7.9, "r²SCAN": 8.2}, {"member": "Rh on a site of Zn", "HSE06": 5.6, "DD-r²SCAN": 5.8, "r²SCAN": 5.6}, {"member": "Ru on a site of Zn", "HSE06": 6.4, "DD-r²SCAN": 6.6, "HSEsol": 6.0}, {"member": "a vacancy of Zn", "HSE06": 4.7, "DD-r²SCAN": 4.5, "HSEsol": 3.1}], "agreement": {"margin": 0.7, "all methods": {"on_each_member's_sign": {"agree": 14, "disagree": 0, "too_close_to_tell": 4}, "on_each_pair's_order": {"agree": 136, "disagree": 0, "too_close_to_tell": 17}}, "DD-r²SCAN against HSE06": {"on_each_member's_sign": {"agree": 14, "disagree": 0, "too_close_to_tell": 4}, "on_each_pair's_order": {"agree": 136, "disagree": 0, "too_close_to_tell": 17}, "mean_difference": -0.0611, "mean_absolute_difference_as_percent_of_the_mean_size": 4.5, "mean_absolute_difference_in_changes_between_members_as_percent_of_their_mean_size": 6.1}, "r²SCAN against HSE06": {"on_each_member's_sign": {"agree": 9, "disagree": 0, "too_close_to_tell": 4}, "on_each_pair's_order": {"agree": 68, "disagree": 0, "too_close_to_tell": 10}, "mean_difference": -0.162, "mean_absolute_difference_as_percent_of_the_mean_size": 4.5, "mean_absolute_difference_in_changes_between_members_as_percent_of_their_mean_size": 4.9}, "HSEsol against HSE06": {"on_each_member's_sign": {"agree": 6, "disagree": 0}, "on_each_pair's_order": {"agree": 13, "disagree": 0, "too_close_to_tell": 2}, "mean_difference": -0.717, "mean_absolute_difference_as_percent_of_the_mean_size": 10.9, "mean_absolute_difference_in_changes_between_members_as_percent_of_their_mean_size": 13.9}}}]}